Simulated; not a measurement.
{"series": "Ru at the Σ3 (112)[1-10] symmetric tilt boundary of bcc metals", "what_changes": "the host", "about": "These values are gathered from the members' own records, and the series may have further members that aren't given here. A pair of members is compared in the methods that have both. The methods disagree on it if two put it in opposite orders, each by more than any stated margin, and it's otherwise too close to tell if one is within that margin. Signs are counted likewise. A percentage is null where the mean size is within the margin. Agreement between methods doesn't show that they're right.", "quantities": [{"quantity": "segregation energy, in eV: the guest's lowest form at the boundary less its lowest in the bulk, so negative where it's bound", "methods_and_checks": ["r²SCAN relaxations, from a learned potential's search, with the other methods as single points on those structures, scaled to their own lattices. They're at 0 K, with one guest in a small periodic cell. In our tests on 14 cases in metals, twice the area moved the lowest segregation energy by 0.04 eV on average (6% of the mean size, and at most 0.20 eV), and the change in the work of separation by 0.05 eV on average (5% of the mean size, and at most 0.39 eV). Harder searches on other potentials found a form over 0.05 eV lower, in the bulk or at the boundary, in none of 40 random cases, and on the faces in 1 of 40. This sort missed its lab check, of segregation energies in metals. Differences between guests' enthalpies in one metal were off by 0.43 eV, or 139% of their measured size. The median of three of our higher-energy boundaries stood for a polycrystal. Ours is the lowest site's energy at 0 K, while a measurement is made hot, and averages over many sites."], "members": [{"member": "Mo", "r²SCAN": -0.43, "PBEsol": -0.42, "RPBE": -0.41}, {"member": "W", "r²SCAN": -0.63, "PBEsol": -0.59, "RPBE": -0.58}], "agreement": {"margin": 0.05, "all methods": {"on_each_member's_sign": {"agree": 2, "disagree": 0}, "on_each_pair's_order": {"agree": 1, "disagree": 0}}, "PBEsol against r²SCAN": {"on_each_member's_sign": {"agree": 2, "disagree": 0}, "on_each_pair's_order": {"agree": 1, "disagree": 0}, "mean_difference": 0.025, "mean_absolute_difference_as_percent_of_the_mean_size": 4.7, "mean_absolute_difference_in_changes_between_members_as_percent_of_their_mean_size": 15.0}, "RPBE against r²SCAN": {"on_each_member's_sign": {"agree": 2, "disagree": 0}, "on_each_pair's_order": {"agree": 1, "disagree": 0}, "mean_difference": 0.035, "mean_absolute_difference_as_percent_of_the_mean_size": 6.6, "mean_absolute_difference_in_changes_between_members_as_percent_of_their_mean_size": 15.0}}}, {"quantity": "change in the ideal work of separation, in eV for each guest, when the boundary is parted into two free faces, with the guest in its lowest form on or just under either face", "methods_and_checks": ["r²SCAN relaxations, from a learned potential's search, with the other methods as single points on those structures, scaled to their own lattices. They're at 0 K, with one guest in a small periodic cell. In our tests on 14 cases in metals, twice the area moved the lowest segregation energy by 0.04 eV on average (6% of the mean size, and at most 0.20 eV), and the change in the work of separation by 0.05 eV on average (5% of the mean size, and at most 0.39 eV). Harder searches on other potentials found a form over 0.05 eV lower, in the bulk or at the boundary, in none of 40 random cases, and on the faces in 1 of 40. This sort passed its lab check, of the sign of a guest's effect on cohesion in metals. Most of those measurements are loose, and the size of the change is unchecked."], "members": [{"member": "Mo", "r²SCAN": -0.31, "PBEsol": -0.25, "RPBE": -0.32}, {"member": "W", "r²SCAN": -0.75, "PBEsol": -0.65, "RPBE": -0.72}], "agreement": {"margin": 0.05, "all methods": {"on_each_member's_sign": {"agree": 2, "disagree": 0}, "on_each_pair's_order": {"agree": 1, "disagree": 0}}, "PBEsol against r²SCAN": {"on_each_member's_sign": {"agree": 2, "disagree": 0}, "on_each_pair's_order": {"agree": 1, "disagree": 0}, "mean_difference": 0.08, "mean_absolute_difference_as_percent_of_the_mean_size": 15.1, "mean_absolute_difference_in_changes_between_members_as_percent_of_their_mean_size": 9.1}, "RPBE against r²SCAN": {"on_each_member's_sign": {"agree": 2, "disagree": 0}, "on_each_pair's_order": {"agree": 1, "disagree": 0}, "mean_difference": 0.01, "mean_absolute_difference_as_percent_of_the_mean_size": 3.8, "mean_absolute_difference_in_changes_between_members_as_percent_of_their_mean_size": 9.1}}}]}